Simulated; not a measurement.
{"reaction": "Ru(tmm)(CO)2 + N2O → RuO(tmm)(CO)2 + N2", "what": "Oxidation in the gas: N2O gives its O to the metal.", "abbreviations": {"tmm": "trimethylenemethane, C4H6"}, "about": "One reaction of two uncharged molecules in the gas. The first is a precursor for atomic layer or chemical vapour deposition, a fragment of one or the product of its earlier exchanges, and the other a co-reactant, etchant, by-product or radical that it may meet. Such reactions run where doses overlap, and are only analogues of those on a surface. The reaction was listed by rule, so the same pair may react faster in another way, and its molecules may never have been made. Each is taken as a monomer, though some, such as BH3 and many of Al's, dimerise. Formulas show which atoms are joined, and no multiple bonds.", "method": {"program": "PySCF 2.15.1, in Gaussian basis sets with density fitting. Elements beyond Kr have scalar-relativistic core potentials, and lighter ones no relativity.", "search": "The learned potential OrbMol-v2 searched each molecule's shapes, conformers and spins. It sought the path from random guesses with the bonds half made, and by drawing the free molecules together, and followed each saddle down on both sides. Isomers of one complex are taken to interconvert freely.", "structures": "The lowest few forms of each molecule and the lowest path's saddles were relaxed in ωB97X-D3(BJ), in def2-TZVP with def2-SVP on C and H. So were that path's intermediates, and the reactants' complex and the deepest one where the potential binds them by over 34 kJ/mol, in one whole spin. That functional also gave the harmonic vibrations (by finite differences), the dipoles, the Mayer bond orders and the Hirshfeld charges, whose free atoms are spherical, spin-restricted Hartree–Fock ones.", "energies": "Single points on those structures in def2-TZVPD, with no counterpoise correction. ωB97M-V is the main method, and each molecule has the spin that is lowest in it. Open shells are unrestricted, and so is a singlet saddle, pair's complex or molecule with a partly filled d shell, where ωB97X-D3(BJ) finds that lower. Those states were tested for stability only in that functional, from which the others start. The d⁰ molecules of Cr, Ru and Os were tested too, unless a doubt says otherwise, but are taken as open shells only where all four functionals prefer that by 8 kJ/mol or more, since exact exchange favours it. Other singlet molecules are restricted and untested. r²SCAN has no exact exchange, and usually puts barriers too low. Spin–orbit coupling is left out, but for the levels of free O, OH and halogen atoms, which are from separate first-order PBE0 runs in our DFT code.", "thermal_terms": "Ideal gases at 1 bar, of rigid rotors with unscaled harmonic vibrations, each in one conformer. The entropy of modes under about 100 cm⁻¹ is damped by Grimme's formula. All the methods share these terms.", "rates": "Transition-state theory from the free reactants over each saddle, with Eckart's tunnelling. That is in series with their meeting, as hard spheres 5 Å across, and with the products' parting, by detailed balance with such a meeting (or for a single product, with its falling apart at kT/h). They're forward rates, in the limit of high pressure, with any complex in a steady state. An error of 10 kJ/mol changes one eightfold at 300 °C. The shared entropies' error can be tenfold too, and isn't in the spread."}, "known_errors": ["Against measurements on small molecules, ωB97M-V missed three of our five marks. Its reaction enthalpies are off by 7 kJ/mol on average (8%) in 27 cases with no transition metal, which passed, and by 20 (24%) in 14 with one, which missed. Its 16 rates of abstraction are off threefold on average, which passed. Its 12 other rates are off twentyfold, and their changes between like cases by 106%, which missed. The worst are its only two of transition metals: Ti(NMe2)4 with NH3 is ten million times too slow, for no known reason, and Fe(CO)4 with H2, which changes spin, 20,000 times too fast. Its 20 activation energies are off by 7 kJ/mol (42%), which missed. In that order CCSD(T), which lacks that Ti case, is off by 6%, 16%, elevenfold, eightfold and 21%. Four more cases have no calculated rate. Nearly all the rates are of silanes and germanes, and none is of Mo, W, Ru, Rh or Ir, nor of an exchange between centres, a silylation, an addition to an oxo or a transfer of O.", "In 47 random cases with a rate, most of them small, a separate search from other random starts gave one over ten times higher in 1 (2%), by 300,000 times, and over ten times lower in 2.", "DFT refines only the potential's lowest saddle for a stage, unless that fails. "], "molecules": {"Ru(tmm)(CO)2": {"spin": "singlet", "charges_e": ["Ru +0.34"], "dipole_D": 1.52, "symmetry_number": 1}, "N2O": {"spin": "singlet", "reacting_bonds": ["N–O 1.18 Å, order 1.74"], "charges_e": ["N +0.22"], "dipole_D": 0.16, "symmetry_number": 1}, "RuO(tmm)(CO)2": {"spin": "triplet", "other_spins_over_it_kJ_mol": {"singlet, as one determinant that mixes spins (⟨S²⟩ is 1.01 in ωB97M-V), so the pure spin's gap can be twice this": {"ωB97M-V": 36.6, "PW6B95-D3(BJ)": 32.1, "PBE0-D3(BJ)": 30.1, "r²SCAN-D4": 29.3}}, "reacting_bonds": ["Ru–O 1.81 Å, order 1.39"], "charges_e": ["Ru +0.40"], "dipole_D": 2.43, "symmetry_number": 1}, "N2": {"spin": "singlet", "dipole_D": 0.0, "symmetry_number": 2}}, "reaction_enthalpy_at_298_K_kJ_mol": {"ωB97M-V": -90.9, "PW6B95-D3(BJ)": -71.5, "PBE0-D3(BJ)": -58.1, "r²SCAN-D4": -78.0, "range": "32.8 kJ/mol, 44% of their mean size", "signs": "agree"}, "of_which_zero_point_kJ_mol": -10.3, "reaction_entropy_at_298_K_J_mol_K": 10.3, "ωB97M-V_reaction_free_energy_at_1_bar_kJ_mol": {"100 °C": -94.6, "200 °C": -95.8, "300 °C": -97.0, "400 °C": -98.4}, "paths": [{"whole_spin": "singlet", "tries": 693, "path": "The lowest found. A lower one may exist.", "stages": [{"saddle_between": "the reactants' complex and the products' complex, by descents on the potential, whose saddle is like this one", "imaginary_mode_cm-1": "772i", "enthalpy_over_the_free_reactants_at_298_K_kJ_mol": {"ωB97M-V": 115.9, "PW6B95-D3(BJ)": 128.5, "PBE0-D3(BJ)": 135.1, "r²SCAN-D4": 103.6, "range": "31.5 kJ/mol, 26% of their mean size", "signs": "agree"}, "of_which_zero_point_kJ_mol": -8.3, "entropy_at_298_K_J_mol_K": -127.3, "parting": ["N–O 1.63 Å, order 0.55"], "forming": ["Ru–O 1.98 Å, order 0.72"], "charge_on_the_first_reactants_atoms_e": 0.03, "structure_Å": "Ru 0.00 0.00 0.00; C 1.28 1.12 -1.40; H 2.14 0.57 -1.80; H 1.49 2.14 -1.06; C -0.02 0.80 -1.89; C -0.25 -0.62 -2.07; H -1.26 -0.95 -2.34; H 0.56 -1.22 -2.48; C -1.11 1.45 -1.20; H -2.13 1.18 -1.47; H -0.96 2.48 -0.86; C 1.22 -1.45 0.35; O 1.93 -2.34 0.46; C -1.52 -0.88 0.78; O -2.44 -1.42 1.17; N -0.08 2.89 3.20; N 0.00 2.15 2.40; O 0.69 0.91 1.61"}], "lowest_complexes_found": [{"what": "the reactants' complex", "enthalpy_over_the_free_reactants_at_298_K_kJ_mol": {"ωB97M-V": -69.5, "PW6B95-D3(BJ)": -68.0, "PBE0-D3(BJ)": -75.6, "r²SCAN-D4": -79.7, "range": "11.7 kJ/mol, 16% of their mean size", "signs": "agree"}, "entropy_at_298_K_J_mol_K": -150.9, "parting": ["N–O 1.18 Å, order 1.85"], "forming": ["Ru–O 4.40 Å, order 0.00"], "other_bonds_between_the_two": ["Ru–N 2.11 Å, order 0.20"], "charge_on_the_first_reactants_atoms_e": -0.06}]}, {"whole_spin": "triplet", "tries": 916, "path": "The lowest found. A lower one may exist.", "stages": [{"saddle_between": "the reactants' complex and the products' complex, by descents on the potential, whose saddle is like this one", "imaginary_mode_cm-1": "198i", "enthalpy_over_the_free_reactants_at_298_K_kJ_mol": {"ωB97M-V": 173.9, "PW6B95-D3(BJ)": 184.3, "PBE0-D3(BJ)": 181.1, "r²SCAN-D4": 160.1, "range": "24.2 kJ/mol, 14% of their mean size", "signs": "agree"}, "of_which_zero_point_kJ_mol": -7.1, "entropy_at_298_K_J_mol_K": -134.6, "parting": ["N–O 1.35 Å, order 0.89"], "forming": ["Ru–O 2.22 Å, order 0.52"], "other_bonds_between_the_two": ["Ru–N 2.34 Å, order 0.18"], "charge_on_the_first_reactants_atoms_e": 0.34, "spin_on_them": 0.72, "structure_Å": "Ru 0.00 0.00 0.00; C 0.91 -0.21 -1.92; H 0.49 0.44 -2.70; H 2.01 -0.26 -1.92; C 0.16 -1.38 -1.52; C 0.79 -2.06 -0.44; H 0.25 -2.82 0.12; H 1.89 -2.11 -0.42; C -1.25 -1.14 -1.41; H -1.74 -0.55 -2.19; H -1.87 -1.88 -0.90; C 1.53 0.60 1.02; O 2.49 0.91 1.55; C -0.58 1.76 -0.59; O -0.86 2.77 -1.03; N -2.32 0.10 2.62; N -1.47 -0.07 1.83; O -0.75 -1.21 1.70"}]}], "rates": {"whole_spin": "singlet", "°C": [100, 200, 300, 400], "log10_rate_constant_cm3_per_molecule_and_s": {"ωB97M-V": [-29.2, -25.7, -23.4, -21.8], "PW6B95-D3(BJ)": [-31.0, -27.1, -24.6, -22.8], "PBE0-D3(BJ)": [-31.9, -27.9, -25.2, -23.3], "r²SCAN-D4": [-27.5, -24.4, -22.3, -20.8], "range": [4.4, 3.5, 2.9, 2.5]}, "ωB97M-V_log10_chance_per_collision": [-19.8, -16.4, -14.1, -12.5], "ωB97M-V_limited_at_300_°C_by": "a saddle", "ωB97M-V_tunnelling_factor_at_the_highest_saddle": [1.5, 1.3, 1.2, 1.1]}, "doubts": ["N2O's saddles are easily missed. In 49 such reactions of carbonyls, half as many tries again raised three rates (6%) by two to six powers of ten, so a far faster path may exist.", "Some of these results are doubtful; see the notes after them."], "notes_on_the_results": {"doubts": ["In ωB97X-D3(BJ) RuO(tmm)(CO)2 has a singlet form at least 129 kJ/mol lower, in which a new C–O bond has formed, so it may not last.", "The rate is the singlet path's, which the products in their lowest spins can reach only by a change of spin. That crossing wasn't calculated, and can make it far slower, unless they can first form in that spin at little cost."]}, "run_times": ["search over shapes, conformers and spins, with the learned potential OrbMol-v2, 4 runs (2 to 16 atoms): 12 to 201 s each on 4 vCPUs (AMD EPYC, Intel Xeon).", "ωB97X-D3(BJ) relaxations and vibrations, and single points in four functionals, in PySCF, 2 runs (15 to 16 atoms): 1,134 to 5,894 s each on 8 vCPUs (AMD EPYC).", "ωB97X-D3(BJ) relaxations and vibrations, and single points in four functionals, in PySCF, 2 runs (2 to 3 atoms): 9 to 39 s each on 4 vCPUs (AMD EPYC).", "search for a reaction's path, with the learned potential OrbMol-v2, 6 runs (18 atoms): 629 to 2,057 s each on 16 vCPUs (AMD EPYC, Intel Xeon).", "ωB97X-D3(BJ) saddle search and vibrations, and single points in four functionals, in PySCF, 2 runs (18 atoms): 2,315 to 2,513 s each on 16 vCPUs (AMD EPYC).", "ωB97X-D3(BJ) relaxation of a complex, its vibrations, and single points in four functionals, in PySCF (18 atoms): 1,430 s on 16 vCPUs (AMD EPYC)."]}